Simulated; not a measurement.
{"material": "R-3m CsICl₂(01-12) on P6₃22 CaTa₄O₁₁(10-12)", "family": "junctions of semiconductors and insulators", "design": {"substrate": "CaTa4O11", "film": "CsICl2", "fit": 1}, "method": "One abrupt interface between two stoichiometric slabs in vacuum, at 0 K, with the film strained to the substrate. Indices are on the axes of each space group's standard setting. Each crystal was relaxed beforehand in r²SCAN+rVV10 in VASP. The learned potential PET-MAD ranked its faces and endings, and with D3 chose the arrangement, and but for magnetic metals and some other magnets set the film's thinning and inner displacements and each slab's far face, which DFT holds as they are. r²SCAN+rVV10 in our DFT code (PAW, 480 eV, dipole correction) relaxed up to 6 Å on each side of the interface, and the same atoms of each slab alone, for up to three pairs of endings. The values are those of the pair with the highest work of separation less the cost of its two cuts, which is the potential's less what the bare slabs gain in DFT. Band edges are those of the unstrained bulk crystals in HSE06, plus any spin–orbit shift from r²SCAN in VASP, lined up by the atoms' potentials in each slab's middle, and followed to the interface along any field there.", "check_against_measurements": {"summary": "The valence offsets were compared with published measurements on 103 pairs, whatever face was measured, and the conduction offsets on 40, many of them derived from measured gaps. They were 0.91 and 0.93 eV off (root mean square). Half of the valence offsets were within 0.38 eV, but 19 missed by over 1 eV, and the worst by 3.9 eV. Sorted afterwards, those with a face that is said to be made neutral by a partly filled plane, or with a warning of a field, did no better than predicting no change, and those with a gap of over 6 eV were about 1.2 eV off. The work and the dipole are unchecked. About a fifth of the library was added after this comparison: most of its magnets, ordered alloys and semimetals, every crystal of over 24 atoms, and those with Pr, Nd or a noble gas.", "properties": {"valence offset": {"bar": "missed, with a mean error in a change of 0.92 eV, against a bar of 0.35 and 1.76 for predicting no change", "least_change_taken_as_resolved": "0.95 eV"}, "conduction offset": {"bar": "missed, with a mean error in a change of 0.70 eV, against a bar of 0.35 and 1.42 for predicting no change", "least_change_taken_as_resolved": "0.95 eV"}}}, "warnings": ["Only those faces of CaTa₄O₁₁ that have small cells were tried, so it may have one of lower energy.", "Nothing tests how far the two crystals would react in time, or whether this interface could be grown. Other faces, endings or oxygen contents can give very different values."], "caution": "Some of these results are doubtful; see the notes after them.", "substrate": {"formula": "CaTa4O11", "space_group": "P6_322", "lattice_lengths_A": [6.202, 6.202, 12.276], "face": "(10-12)", "cells_in_the_ending": 1, "outer_planes_before_relaxing": "Ta₂O₂, O₆ at 0.6 Å, CaTaO at 1.0 Å, Ta₂O₃ at 1.6 Å", "on_the_relaxed_bare_face": "each element's outermost atom lies at a depth of 0.0 Å for O, 0.8 Å for Ta and 1.2 Å for Ca", "hse06_gap_eV": 4.95, "r2scan_rvv10_gap_without_spin_orbit_coupling_eV": 4.12, "spin_orbit_coupling_included": true, "bare_ionisation_energy_eV": 7.99, "bare_electron_affinity_eV": 3.03}, "film": {"formula": "CsICl2", "space_group": "R-3m", "lattice_lengths_A": [6.236, 6.236, 12.248], "face": "(01-12)", "cells_in_the_ending": 1, "outer_planes_before_relaxing": "Cl, CsI at 1.7 Å", "on_the_relaxed_bare_face": "each element's outermost atom lies at a depth of 0.0 Å for Cl, 1.6 Å for I and 1.8 Å for Cs", "note": "The lattice lengths are the unstrained crystal's, and the bare levels the strained film's.", "hse06_gap_eV": 3.21, "r2scan_rvv10_gap_without_spin_orbit_coupling_eV": 2.47, "spin_orbit_coupling_included": true, "bare_ionisation_energy_eV": 6.84, "bare_electron_affinity_eV": 3.64}, "fit": "3 cells of CsICl₂(01-12) on 1 of CaTa₄O₁₁(10-12), with [2-1-10] along [1-210], in 101.2 Å² and 220 atoms; the film is strained by −0.1% and −0.5% in the plane and +0.3% along its normal", "values": {"valence_offset_eV": 0.85, "conduction_offset_eV": -0.9, "work_of_separation_J_per_m2": 0.46, "shortest_distance_across_A": 2.63, "interface_dipole_eV": -0.3, "alignment": "straddling (type I), with the lower conduction edge in CsICl₂ and the higher valence edge in CsICl₂"}, "standard_errors": {}, "definitions": {"valence_offset_eV": "The film's valence edge less the substrate's.", "conduction_offset_eV": "The film's conduction edge less the substrate's.", "work_of_separation_J_per_m2": "The energy to part the interface into two relaxed slabs, with the film still strained.", "shortest_distance_across_A": "The shortest distance between an atom of the substrate and one of the film.", "interface_dipole_eV": "How far joining raises the film's levels against the substrate's, from where a common vacuum level puts them."}, "search": ["the learned potential PET-MAD, with D3's dispersion, relaxed 32 placings, and has a work of separation of 0.46 J/m² for this one", "CaTa₄O₁₁ ends, before relaxing and in one cell of its face, in Ta₂O₂, O₆ at 0.6 Å, CaTaO at 1.0 Å, Ta₂O₃ at 1.6 Å", "CsICl₂ ends, before relaxing and in one cell of its face, in Cl, CsI at 1.7 Å"], "other_endings": [], "bonding": "shortest distance across 2.63 Å (Cl–Ta, the film's atom first); contacts within 1.17 times their covalent radii and 0.7 Å of both atoms' shortest: Cl–Ta 2.0 per nm² at 2.63–2.64 Å, Cs–O 5.9 per nm² at 3.10–3.36 Å, Cl–Ca 1.0 per nm² at 3.12 Å", "structure": {"cell_A": [[6.202, 0.0, 0.0], [0.0, 16.313, 0.0], [0.0, 0.0, 53.76]], "symbols": "O O Ta Ta O O O O O O Ca Ta O O Ta Ta O O O O Ca Ta O O O O O O Ta Ta O O O O Ta Ta O O O O O O Ca Ta O O Ta Ta O O O O Ca Ta O O O O O O Ta Ta O O O O Ta Ta O O O O O O Ca Ta O O Ta Ta O O O O Ca Ta O O O O O O Ta Ta O O O O Ta Ta O O O O O O Ca Ta O O Ta Ta O O O O Ca Ta O O O O O O Ta Ta O O O O Ta Ta O O O O O O Ca Ta O O Ta Ta O O O O Ca Ta O O O O O O Ta Ta O O Cl Cs I Cl Cl Cs I Cl Cl Cs I Cl Cl Cs I Cl Cl Cs I Cl Cl Cs I Cl Cl Cs I Cl Cl Cs I Cl Cl Cs I Cl Cl Cs I Cl Cl Cs I Cl Cl Cs I Cl Cl Cs I Cl Cl Cs I Cl Cl Cs I Cl", "substrate_atoms": 160, "positions_from_the_learned_potential_A": [[3.52, 1.74, 6.7], [0.89, 11.97, 6.85], [5.05, 0.98, 7.38], [4.06, 9.02, 7.36], [1.58, 6.74, 7.12], [5.7, 9.68, 6.83], [2.38, 3.98, 7.18], [1.93, 14.85, 7.25], [2.39, 9.68, 6.85], [0.6, 1.58, 6.92], [6.18, 13.73, 7.81], [2.89, 5.69, 7.78], [4.28, 7.17, 7.52], [4.72, 15.5, 7.66], [2.03, 2.24, 8.05], [0.97, 10.57, 7.92], [5.04, 1.66, 9.02], [4.06, 9.75, 8.98], [4.72, 4.85, 8.48], [3.99, 13.25, 8.75], [0.07, 6.83, 8.97], [2.9, 14.9, 8.75], [0.77, 3.16, 9.26], [2.21, 11.35, 9.3], [2.14, 5.8, 9.48], [2.45, 0.59, 8.99], [6.0, 11.69, 9.22], [1.39, 14.0, 9.6], [4.12, 11.6, 9.84], [5.05, 3.53, 9.81], [0.52, 9.09, 9.63], [3.1, 3.09, 9.69], [0.02, 4.86, 10.7], [3.63, 15.09, 10.82], [1.98, 4.36, 10.89], [1.06, 12.55, 10.86], [4.66, 10.33, 11.25], [3.06, 12.35, 11.3], [5.6, 7.31, 11.24], [5.12, 2.34, 11.4], [5.41, 12.98, 11.26], [3.88, 4.76, 11.28], [3.16, 0.92, 11.6], [0.02, 9.19, 11.53], [1.0, 10.89, 11.83], [1.59, 2.92, 12.05], [5.33, 5.7, 12.31], [3.97, 13.86, 12.31], [1.57, 5.7, 12.31], [1.54, 13.86, 12.31], [1.59, 8.48, 12.57], [1.0, 0.51, 12.79], [3.1, 10.37, 12.98], [0.0, 2.21, 12.98], [3.87, 6.58, 13.31], [5.43, 14.73, 13.31], [5.2, 9.15, 13.35], [5.61, 4.07, 13.35], [3.1, 15.36, 13.38], [4.61, 1.19, 13.57], [1.12, 15.13, 13.76], [1.99, 6.97, 13.76], [3.69, 12.61, 13.79], [6.2, 6.56, 13.94], [3.1, 8.38, 14.72], [0.59, 2.33, 14.87], [5.09, 7.97, 14.9], [4.22, 16.12, 14.9], [1.51, 13.75, 15.1], [0.0, 15.89, 15.29], [2.51, 10.87, 15.31], [2.1, 5.79, 15.32], [2.33, 0.21, 15.35], [0.77, 8.36, 15.35], [6.2, 4.57, 15.68], [3.1, 12.73, 15.68], [4.1, 14.43, 15.87], [4.69, 6.46, 16.09], [2.23, 9.24, 16.35], [0.87, 1.08, 16.35], [4.67, 9.24, 16.35], [4.64, 1.08, 16.35], [4.69, 12.01, 16.61], [4.1, 4.05, 16.83], [0.0, 13.91, 17.03], [3.1, 5.75, 17.03], [0.77, 10.11, 17.35], [2.33, 1.96, 17.35], [2.1, 12.69, 17.39], [2.51, 7.6, 17.39], [6.2, 2.58, 17.42], [1.51, 4.73, 17.61], [4.22, 2.35, 17.81], [5.09, 10.51, 17.81], [0.59, 16.14, 17.83], [3.1, 10.1, 17.98], [0.0, 11.92, 18.77], [3.69, 5.87, 18.91], [1.99, 11.5, 18.94], [1.12, 3.35, 18.94], [4.61, 0.97, 19.14], [3.1, 3.12, 19.33], [5.61, 14.41, 19.35], [5.2, 9.32, 19.36], [5.43, 3.74, 19.39], [3.87, 11.9, 19.39], [3.1, 8.11, 19.72], [6.2, 16.26, 19.72], [1.0, 1.65, 19.91], [1.59, 10.0, 20.13], [5.33, 12.78, 20.39], [3.97, 4.62, 20.39], [1.57, 12.78, 20.39], [1.54, 4.62, 20.39], [1.59, 15.55, 20.66], [1.0, 7.57, 20.77], [3.09, 1.28, 21.1], [0.01, 9.23, 21.08], [3.87, 13.66, 21.46], [5.44, 5.48, 21.36], [5.17, 16.25, 21.43], [5.64, 11.16, 21.36], [3.08, 6.13, 21.45], [4.58, 8.26, 21.63], [1.08, 5.95, 21.84], [1.98, 14.1, 21.86], [3.63, 3.38, 21.86], [0.02, 13.65, 22.01], [3.11, 15.34, 22.98], [0.59, 9.41, 22.88], [5.11, 15.04, 22.91], [4.12, 6.91, 22.99], [1.47, 4.5, 23.11], [6.16, 6.73, 23.33], [2.5, 1.59, 23.61], [2.0, 12.81, 23.48], [2.28, 7.29, 23.45], [0.78, 15.46, 23.46], [0.06, 11.52, 23.53], [2.99, 3.59, 23.9], [4.11, 5.2, 23.97], [4.94, 13.52, 24.26], [2.19, 0.03, 24.67], [0.73, 8.24, 24.61], [4.75, 0.03, 24.32], [4.6, 8.22, 24.41], [4.88, 2.77, 24.56], [4.0, 11.08, 23.89], [0.12, 4.91, 24.94], [3.29, 12.89, 24.88], [0.69, 0.64, 25.72], [2.31, 9.13, 25.34], [2.13, 3.73, 25.49], [2.59, 14.55, 25.51], [6.03, 9.97, 25.4], [3.3, 11.62, 26.25], [4.06, 9.87, 25.29], [5.06, 1.29, 25.62], [0.55, 6.96, 25.89], [3.34, 0.84, 26.23], [5.15, 13.85, 47.06], [2.05, 13.01, 45.22], [5.14, 10.29, 45.4], [5.15, 12.21, 43.63], [2.05, 10.25, 42.92], [5.15, 14.88, 41.22], [2.05, 12.16, 41.22], [2.06, 14.08, 39.53], [5.14, 12.12, 38.84], [2.05, 11.32, 37.15], [5.15, 14.03, 37.16], [5.16, 10.51, 35.46], [2.04, 13.99, 34.78], [5.15, 13.18, 33.09], [2.05, 10.46, 33.1], [2.02, 12.38, 31.39], [5.05, 10.51, 30.81], [2.17, 15.11, 28.69], [5.11, 12.41, 29.12], [5.28, 14.26, 27.36], [5.15, 8.41, 47.06], [2.05, 7.57, 45.22], [5.14, 4.86, 45.4], [5.15, 6.77, 43.63], [2.05, 4.81, 42.92], [5.15, 9.45, 41.22], [2.05, 6.72, 41.22], [2.06, 8.64, 39.53], [5.14, 6.68, 38.84], [2.05, 5.88, 37.15], [5.15, 8.59, 37.16], [5.16, 5.08, 35.46], [2.04, 8.55, 34.78], [5.15, 7.75, 33.09], [2.05, 5.03, 33.1], [2.03, 6.9, 31.35], [5.34, 4.82, 30.53], [1.42, 9.84, 28.48], [5.0, 6.78, 29.03], [4.43, 8.98, 27.73], [5.15, 2.97, 47.06], [2.05, 2.14, 45.22], [5.14, 15.73, 45.4], [5.15, 1.33, 43.63], [2.05, 15.69, 42.92], [5.15, 4.01, 41.22], [2.05, 1.29, 41.22], [2.06, 3.21, 39.53], [5.14, 1.24, 38.84], [2.05, 0.44, 37.15], [5.15, 3.16, 37.16], [5.16, 15.95, 35.46], [2.04, 3.11, 34.78], [5.15, 2.31, 33.09], [2.05, 15.9, 33.1], [2.11, 1.48, 31.33], [5.19, 15.78, 30.74], [2.22, 4.21, 28.71], [5.31, 1.31, 29.16], [5.4, 3.27, 27.37]], "relaxed_positions_A": [[3.52, 1.74, 6.7], [0.89, 11.97, 6.85], [5.05, 0.98, 7.38], [4.06, 9.02, 7.36], [1.58, 6.74, 7.12], [5.7, 9.68, 6.83], [2.38, 3.98, 7.18], [1.93, 14.85, 7.25], [2.39, 9.68, 6.85], [0.6, 1.58, 6.92], [6.18, 13.73, 7.81], [2.89, 5.69, 7.78], [4.28, 7.17, 7.52], [4.72, 15.5, 7.66], [2.03, 2.24, 8.05], [0.97, 10.57, 7.92], [5.04, 1.66, 9.02], [4.06, 9.75, 8.98], [4.72, 4.85, 8.48], [3.99, 13.25, 8.75], [0.07, 6.83, 8.97], [2.9, 14.9, 8.75], [0.77, 3.16, 9.26], [2.21, 11.35, 9.3], [2.14, 5.8, 9.48], [2.45, 0.59, 8.99], [6.0, 11.69, 9.22], [1.39, 14.0, 9.6], [4.12, 11.6, 9.84], [5.05, 3.53, 9.81], [0.52, 9.09, 9.63], [3.1, 3.09, 9.69], [0.02, 4.86, 10.7], [3.63, 15.09, 10.82], [1.98, 4.36, 10.89], [1.06, 12.55, 10.86], [4.66, 10.33, 11.25], [3.06, 12.35, 11.3], [5.6, 7.31, 11.24], [5.12, 2.34, 11.4], [5.41, 12.98, 11.26], [3.88, 4.76, 11.28], [3.16, 0.92, 11.6], [0.02, 9.19, 11.53], [1.0, 10.89, 11.83], [1.59, 2.92, 12.05], [5.33, 5.7, 12.31], [3.97, 13.86, 12.31], [1.57, 5.7, 12.31], [1.54, 13.86, 12.31], [1.59, 8.48, 12.57], [1.0, 0.51, 12.79], [3.1, 10.37, 12.98], [0.0, 2.21, 12.98], [3.87, 6.58, 13.31], [5.43, 14.73, 13.31], [5.2, 9.15, 13.35], [5.61, 4.07, 13.35], [3.1, 15.36, 13.38], [4.61, 1.19, 13.57], [1.12, 15.13, 13.76], [1.99, 6.97, 13.76], [3.69, 12.61, 13.79], [6.2, 6.56, 13.94], [3.1, 8.38, 14.72], [0.59, 2.33, 14.87], [5.09, 7.97, 14.9], [4.22, 16.12, 14.9], [1.51, 13.75, 15.1], [0.0, 15.89, 15.29], [2.51, 10.87, 15.31], [2.1, 5.79, 15.32], [2.33, 0.21, 15.35], [0.77, 8.36, 15.35], [6.2, 4.57, 15.68], [3.1, 12.73, 15.68], [4.1, 14.43, 15.87], [4.69, 6.46, 16.09], [2.23, 9.24, 16.35], [0.87, 1.08, 16.35], [4.67, 9.24, 16.35], [4.64, 1.08, 16.35], [4.69, 12.01, 16.61], [4.1, 4.05, 16.83], [0.0, 13.91, 17.03], [3.1, 5.75, 17.03], [0.77, 10.11, 17.35], [2.33, 1.96, 17.35], [2.1, 12.69, 17.39], [2.51, 7.6, 17.39], [6.2, 2.58, 17.42], [1.51, 4.73, 17.61], [4.22, 2.35, 17.81], [5.09, 10.51, 17.81], [0.59, 16.14, 17.83], [3.1, 10.1, 17.98], [0.0, 11.92, 18.77], [3.69, 5.87, 18.91], [1.99, 11.5, 18.94], [1.12, 3.35, 18.94], [4.61, 0.97, 19.14], [3.1, 3.12, 19.33], [5.61, 14.41, 19.35], [5.2, 9.32, 19.36], [5.43, 3.74, 19.39], [3.87, 11.9, 19.39], [3.1, 8.11, 19.72], [6.2, 16.26, 19.72], [1.0, 1.65, 19.91], [1.59, 10.0, 20.13], [5.33, 12.78, 20.39], [3.97, 4.62, 20.39], [1.57, 12.78, 20.39], [1.54, 4.62, 20.39], [1.59, 15.55, 20.66], [0.99, 7.57, 20.77], [3.09, 1.27, 21.09], [0.01, 9.24, 21.07], [3.88, 13.67, 21.47], [5.44, 5.49, 21.37], [5.18, 16.25, 21.43], [5.64, 11.15, 21.36], [3.08, 6.13, 21.45], [4.58, 8.27, 21.64], [1.08, 5.94, 21.84], [1.97, 14.1, 21.86], [3.63, 3.38, 21.87], [0.02, 13.64, 22.01], [3.1, 15.36, 22.97], [0.58, 9.39, 22.88], [5.09, 15.03, 22.9], [4.12, 6.91, 22.98], [1.46, 4.48, 23.11], [6.15, 6.71, 23.34], [2.48, 1.59, 23.62], [2.0, 12.81, 23.48], [2.27, 7.28, 23.44], [0.78, 15.44, 23.46], [0.06, 11.51, 23.54], [2.98, 3.58, 23.89], [4.09, 5.2, 23.98], [4.93, 13.51, 24.25], [2.16, 0.01, 24.66], [0.72, 8.22, 24.61], [4.76, 0.04, 24.28], [4.62, 8.21, 24.41], [4.87, 2.78, 24.56], [3.99, 11.07, 23.9], [0.1, 4.9, 24.93], [3.29, 12.88, 24.88], [0.68, 0.62, 25.74], [2.3, 9.12, 25.35], [2.13, 3.74, 25.5], [2.59, 14.55, 25.51], [6.02, 9.97, 25.42], [3.32, 11.61, 26.26], [4.06, 9.86, 25.3], [5.05, 1.28, 25.6], [0.54, 6.95, 25.89], [3.35, 0.8, 26.23], [5.17, 13.78, 47.03], [2.07, 12.95, 45.19], [5.16, 10.23, 45.37], [5.17, 12.15, 43.61], [2.07, 10.19, 42.89], [5.17, 14.82, 41.19], [2.07, 12.1, 41.19], [2.08, 14.02, 39.5], [5.16, 12.06, 38.81], [2.07, 11.25, 37.13], [5.17, 13.97, 37.13], [5.18, 10.45, 35.44], [2.06, 13.93, 34.75], [5.17, 13.12, 33.06], [2.07, 10.4, 33.07], [2.03, 12.33, 31.38], [5.07, 10.48, 30.78], [2.21, 15.13, 28.6], [5.1, 12.38, 29.1], [5.31, 14.22, 27.31], [5.17, 8.35, 47.03], [2.07, 7.51, 45.19], [5.16, 4.79, 45.37], [5.17, 6.71, 43.61], [2.07, 4.75, 42.89], [5.17, 9.38, 41.19], [2.07, 6.66, 41.19], [2.08, 8.58, 39.5], [5.16, 6.62, 38.81], [2.07, 5.82, 37.13], [5.17, 8.53, 37.13], [5.18, 5.01, 35.44], [2.06, 8.49, 34.75], [5.17, 7.68, 33.06], [2.07, 4.96, 33.07], [2.05, 6.84, 31.34], [5.37, 4.78, 30.52], [1.39, 9.84, 28.36], [5.02, 6.74, 29.04], [4.41, 8.94, 27.74], [5.17, 2.91, 47.03], [2.07, 2.07, 45.19], [5.16, 15.67, 45.37], [5.17, 1.27, 43.61], [2.07, 15.63, 42.89], [5.17, 3.95, 41.19], [2.07, 1.22, 41.19], [2.08, 3.14, 39.5], [5.16, 1.18, 38.81], [2.07, 0.38, 37.13], [5.17, 3.09, 37.13], [5.18, 15.89, 35.44], [2.06, 3.05, 34.75], [5.17, 2.25, 33.06], [2.07, 15.84, 33.07], [2.13, 1.43, 31.34], [5.22, 15.73, 30.76], [2.24, 4.19, 28.57], [5.32, 1.26, 29.2], [5.39, 3.21, 27.38]], "largest_force_eV_per_A": 0.061}, "notes_on_the_results": {"warnings": ["The joined cell has rearranged, moving an atom of O in CaTa₄O₁₁ by 1.9 Å, and another search could end elsewhere.", "Alone, the slab of CaTa₄O₁₁ has rearranged, moving an atom of O by 2.0 Å, much as in the joined cell. Its bare levels are that slab's, and the work is measured against it."]}, "run_times": ["structure search with the learned potential PET-MAD and D3 (220 atoms): 824 s on 16 vCPUs (AMD EPYC).", "r²SCAN+rVV10 potentials and edges of a bulk crystal in our DFT code, 2 runs (4 to 32 atoms): 6 to 14 s each on 16 vCPUs (AMD EPYC, Intel Xeon).", "HSE06 band edges of a bulk crystal in our DFT code (32 atoms): 20 s on 60 vCPUs (AMD EPYC).", "HSE06 band edges of a bulk crystal in our DFT code (4 atoms): 6 s on 16 vCPUs (AMD EPYC).", "r²SCAN+rVV10 relaxation of a slab in our DFT code, 3 runs (60 to 220 atoms): 76 to 1,514 s each on 16 vCPUs (AMD EPYC).", "r²SCAN+rVV10 single point of a slab in our DFT code, 3 runs (60 to 220 atoms): 98 to 829 s each on 16 vCPUs (AMD EPYC, Intel Xeon)."]}